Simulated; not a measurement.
{"material": "I4/mcm V₅Si₃(101) on P6₃22 BaAl₂O₄(0001)", "family": "metals on semiconductors and insulators", "design": {"substrate": "BaAl2O4", "film": "V5Si3", "fit": 1}, "method": "One abrupt interface between two stoichiometric slabs in vacuum, at 0 K, with the film strained to the substrate. Indices are on the axes of each space group's standard setting. Each crystal was relaxed beforehand in r²SCAN+rVV10 in VASP. The learned potential PET-MAD ranked its faces and endings, and with D3 chose the arrangement, and but for magnetic metals and some other magnets set the film's thinning and inner displacements and each slab's far face, which DFT holds as they are. r²SCAN+rVV10 in our DFT code (PAW, 480 eV, dipole correction) relaxed up to 6 Å on each side of the interface, and the same atoms of each slab alone, for up to three pairs of endings. The values are those of the pair with the highest work of separation less the cost of its two cuts, which is the potential's less what the bare slabs gain in DFT. Band edges are those of the unstrained bulk crystals in HSE06, plus any spin–orbit shift from r²SCAN in VASP, lined up by the atoms' potentials in each slab's middle, and followed to the interface along any field there.", "check_against_measurements": {"summary": "The barriers were compared with published measurements on 249 pairs, whatever face was measured and with a pair's two barriers related by its measured gap, and were 0.45 eV off for electrons and 0.53 for holes (root mean square), with the largest misses on wide gaps. Their differences between two substrates under one metal beat predicting none, though for electrons only narrowly without the gaps of over 5 eV, but those between two metals on one substrate didn't: they were 0.44 eV off against 0.38, though 70% of those measured at 0.2 eV or more had the right sign. The works were compared with those of 62 pairs, mostly from liquid drops on ceramics or glass and then raised by 28% (the median by which the solid metals' calculated surface energies exceed their liquids' measured surface tensions), and were 0.76 J/m² too high on average, most of all on nitrides, SiC and diamond, and their differences were worse than predicting none (1.04 against 0.54 J/m²). The dipole is unchecked. Where two metals' barriers were calculated to differ by 0.65 eV or more, the measured difference was typically a third of that, so a ranking of metals is the calculation's, and may not hold in real contacts. The 25 electron barriers that were calculated at 0.6 eV or less, with 1.5 eV or more for holes, were 0.5 eV too low on average. About a fifth of the library was added after this comparison: most of its magnets, ordered alloys and semimetals, every crystal of over 24 atoms, and those with Pr, Nd or a noble gas. Eleven electron barriers with those metals, seven of them Cr's, were then 0.77 eV off, or 0.43 without Cr on BN, which was 2.2 eV too low. Three more were stopped unfinished.", "properties": {"electron barrier": {"bar": "missed, with an error in a change of substrate of 0.63 eV, against a bar of 0.40 and 1.31 for predicting no change", "least_change_taken_as_resolved": "0.65 eV"}, "hole barrier": {"bar": "missed, with an error in a change of substrate of 0.80 eV, against a bar of 0.40 and 1.71 for predicting no change", "least_change_taken_as_resolved": "0.8 eV"}}, "failed": {"a barrier's change between two metals on one substrate": "an error of 0.44 eV, against a bar of 0.40 and 0.38 for predicting no change", "work of separation": "an error in a change of 1.04 J/m², against a bar of 0.45 and 0.54 for predicting no change"}}, "known_limit": "Against measurements of liquid metals on crystals with a gap, this method's works of separation did worse than predicting no change. They are those of ideal, clean faces, and can be many times the measured ones, above all on diamond, SiC and nitrides.", "warnings": ["Nothing tests how far the two crystals would react in time, or whether this interface could be grown. Other faces, endings or oxygen contents can give very different values."], "substrate": {"formula": "BaAl2O4", "space_group": "P6_322", "lattice_lengths_A": [5.183, 5.183, 8.867], "face": "(0001)", "cells_in_the_ending": 1, "outer_planes_before_relaxing": "Al, O₃ at 0.5 Å, Al at 1.0 Å, BaO at 2.7 Å", "on_the_relaxed_bare_face": "each element's outermost atom lies at a depth of 0.0 Å for Al, 0.2 Å for O and 2.4 Å for Ba", "hse06_gap_eV": 5.63, "r2scan_rvv10_gap_without_spin_orbit_coupling_eV": 4.43, "spin_orbit_coupling_included": true, "bare_ionisation_energy_eV": 7.17, "bare_electron_affinity_eV": 1.54}, "film": {"formula": "V5Si3", "space_group": "I4/mcm", "lattice_lengths_A": [9.34, 9.34, 4.69], "face": "(101)", "cells_in_the_ending": 1, "outer_planes_before_relaxing": "V, V at 0.6 Å, VSi at 1.1 Å, V₂Si at 1.4 Å", "on_the_relaxed_bare_face": "each element's outermost atom lies at a depth of 0.0 Å for V and 0.6 Å for Si", "note": "The lattice lengths are the unstrained crystal's, and the bare levels the strained film's.", "bare_work_function_eV": 3.78}, "fit": "2 cells of V₅Si₃(101) on 4 of BaAl₂O₄(0001), with [010] along [1-100], in 93.1 Å² and 236 atoms; the film is strained by −0.8% and −3.9% in the plane and +1.7% along its normal", "values": {"electron_barrier_eV": 1.39, "hole_barrier_eV": 4.25, "work_of_separation_J_per_m2": 2.07, "shortest_distance_across_A": 1.97, "interface_dipole_eV": 0.85}, "standard_errors": {}, "definitions": {"electron_barrier_eV": "The substrate's conduction edge less the Fermi level.", "hole_barrier_eV": "The Fermi level less the substrate's valence edge.", "work_of_separation_J_per_m2": "The energy to part the interface into two relaxed slabs, with the film still strained.", "shortest_distance_across_A": "The shortest distance between an atom of the substrate and one of the film.", "interface_dipole_eV": "How far joining raises the film's levels against the substrate's, from where a common vacuum level puts them."}, "search": ["the learned potential PET-MAD, with D3's dispersion, relaxed 120 placings of 6 pairs of endings, and has a work of separation of 2.26 J/m² for this one", "BaAl₂O₄ ends, before relaxing and in one cell of its face, in Al, O₃ at 0.5 Å, Al at 1.0 Å, BaO at 2.7 Å", "V₅Si₃ ends, before relaxing and in one cell of its face, in V, V at 0.6 Å, VSi at 1.1 Å, V₂Si at 1.4 Å"], "other_endings": ["in the same DFT with V₅Si₃ ending in V, VSi at 0.5 Å, V₂Si at 0.8 Å, Si at 1.1 Å, which ranks 0.18 J/m² behind: electron barrier 1.28 eV, hole barrier 4.35 eV, dipole +1.47 eV and work of separation 1.73 J/m², with a bare work function of 4.29 eV for V₅Si₃ and V–O nearest across (its joined cell's furthest atom, of O, moved 1.16 Å)", "in the same DFT with V₅Si₃ ending in VSi, V₂Si at 0.4 Å, Si at 0.7 Å, V at 1.1 Å, which ranks 0.32 J/m² behind: electron barrier 1.43 eV, hole barrier 4.20 eV, dipole +1.38 eV and work of separation 1.77 J/m², with a bare work function of 4.35 eV for V₅Si₃ and V–O nearest across (its joined cell's furthest atom, of O, moved 1.20 Å; less sure, for a rearranged joined cell)"], "bonding": "shortest distance across 1.97 Å (V–O, the film's atom first); contacts within 1.17 times their covalent radii and 0.7 Å of both atoms' shortest: V–O 9.7 per nm² at 1.97–2.51 Å, Si–Al 2.1 per nm² at 2.56–2.57 Å, V–Al 7.5 per nm² at 2.62–3.07 Å", "structure": {"cell_A": [[0.0, 8.978, 0.0], [-10.367, 0.0, 0.0], [0.0, 0.0, 48.0]], "symbols": "Ba O Al O O O Al Ba O Al O O O Al Ba O Al O O O Al Ba O Al O O O Al Ba O Al O O O Al Ba O Al O O O Al Ba O Al O O O Al Ba O Al O O O Al Ba O Al O O O Al Ba O Al O O O Al Ba O Al O O O Al Ba O Al O O O Al Ba O Al O O O Al Ba O Al O O O Al Ba O Al O O O Al Ba O Al O O O Al Ba O Al O O O Al Ba O Al O O O Al Ba O Al O O O Al Ba O Al O O O Al Si V V Si V Si V V Si V V Si V Si V V Si V V Si V Si V V Si V V Si V Si V V Si V V Si V Si V V Si V V Si V Si V V Si V V Si V Si V V Si V V Si V Si V V Si V V Si V Si V V Si V V Si V Si V V Si V V Si V Si V V Si V V Si V Si V V", "substrate_atoms": 140, "positions_from_the_learned_potential_A": [[-5.19, 8.98, 7.35], [-2.58, 1.5, 7.09], [-2.59, 1.5, 8.82], [-6.87, 2.91, 9.4], [-4.27, 1.58, 9.39], [-4.42, 4.5, 9.4], [-5.18, 2.99, 9.88], [-5.18, 0.0, 11.62], [-5.18, 2.99, 11.62], [-5.18, 2.99, 13.36], [-5.95, 4.49, 13.84], [-6.09, 1.58, 13.84], [-3.5, 2.91, 13.84], [-2.59, 1.5, 14.31], [-5.18, -0.0, 16.05], [-2.59, 1.5, 16.05], [-2.59, 1.5, 17.79], [-6.86, 2.91, 18.27], [-4.27, 1.58, 18.27], [-4.41, 4.49, 18.27], [-5.18, 2.99, 18.75], [-5.18, -0.0, 20.49], [-5.18, 2.99, 20.49], [-5.18, 2.99, 22.22], [-5.95, 4.49, 22.7], [-6.09, 1.58, 22.7], [-3.5, 2.91, 22.7], [-2.61, 1.49, 23.22], [-5.11, 8.92, 24.77], [-2.79, 1.33, 24.99], [-2.39, 1.53, 26.69], [-6.24, 2.94, 26.49], [-3.88, 1.78, 27.68], [-4.05, 4.56, 26.89], [-4.9, 3.23, 27.57], [-7.78, 4.49, 7.35], [-5.18, 5.98, 7.09], [-5.18, 5.99, 8.82], [-9.46, 7.4, 9.4], [-6.86, 6.07, 9.39], [-7.01, 0.01, 9.4], [-7.78, 7.48, 9.88], [-7.78, 4.49, 11.62], [-7.77, 7.48, 11.62], [-7.78, 7.48, 13.36], [-8.54, -0.0, 13.84], [-8.69, 6.07, 13.84], [-6.09, 7.4, 13.84], [-5.18, 5.99, 14.31], [-7.78, 4.49, 16.05], [-5.18, 5.99, 16.05], [-5.18, 5.99, 17.79], [-9.46, 7.4, 18.27], [-6.86, 6.07, 18.27], [-7.01, -0.0, 18.27], [-7.78, 7.48, 18.75], [-7.78, 4.49, 20.49], [-7.78, 7.48, 20.49], [-7.78, 7.48, 22.22], [-8.54, -0.0, 22.7], [-8.69, 6.07, 22.7], [-6.09, 7.4, 22.7], [-5.19, 5.98, 23.21], [-7.71, 4.5, 24.77], [-5.45, 6.05, 24.96], [-4.88, 6.06, 26.62], [-8.76, 7.42, 26.56], [-6.3, 6.25, 27.75], [-6.56, 0.13, 27.09], [-7.46, 7.65, 27.69], [-0.0, 8.98, 7.35], [-7.77, 1.5, 7.09], [-7.78, 1.5, 8.82], [-1.69, 2.91, 9.4], [-9.45, 1.58, 9.39], [-9.6, 4.5, 9.4], [-0.0, 2.99, 9.88], [-0.0, 0.0, 11.62], [-10.37, 2.99, 11.62], [-0.0, 2.99, 13.36], [-0.77, 4.49, 13.84], [-0.91, 1.58, 13.84], [-8.69, 2.91, 13.84], [-7.78, 1.5, 14.31], [0.0, 0.0, 16.05], [-7.78, 1.5, 16.05], [-7.78, 1.5, 17.79], [-1.68, 2.91, 18.27], [-9.46, 1.58, 18.27], [-9.6, 4.49, 18.27], [-0.0, 2.99, 18.75], [0.0, 0.0, 20.49], [-0.0, 2.99, 20.49], [-0.0, 2.99, 22.22], [-0.77, 4.49, 22.7], [-0.91, 1.58, 22.7], [-8.69, 2.91, 22.7], [-7.78, 1.49, 23.19], [-10.3, 0.07, 24.82], [-7.94, 1.45, 24.94], [-7.38, 1.63, 26.58], [-1.0, 2.59, 26.42], [-8.71, 2.0, 27.64], [-9.51, 4.64, 27.24], [-10.15, 3.01, 27.59], [-2.6, 4.49, 7.35], [-10.36, 5.98, 7.09], [-0.0, 5.99, 8.82], [-4.28, 7.4, 9.4], [-1.68, 6.07, 9.39], [-1.82, 0.01, 9.4], [-2.59, 7.48, 9.88], [-2.59, 4.49, 11.62], [-2.59, 7.48, 11.62], [-2.59, 7.48, 13.36], [-3.36, 8.98, 13.84], [-3.5, 6.07, 13.84], [-0.91, 7.4, 13.84], [-0.0, 5.99, 14.31], [-2.59, 4.49, 16.05], [-0.0, 5.99, 16.05], [-0.0, 5.99, 17.79], [-4.27, 7.4, 18.27], [-1.68, 6.07, 18.27], [-1.82, 8.98, 18.27], [-2.59, 7.48, 18.75], [-2.59, 4.49, 20.49], [-2.59, 7.48, 20.49], [-2.59, 7.48, 22.22], [-3.36, 8.98, 22.7], [-3.5, 6.07, 22.7], [-0.91, 7.4, 22.7], [-10.36, 5.99, 23.13], [-2.35, 4.53, 24.9], [-10.33, 5.94, 24.85], [-9.96, 6.16, 26.5], [-3.77, 7.39, 26.64], [-1.17, 6.26, 27.22], [-1.71, 0.1, 27.49], [-2.41, 7.41, 27.72], [-9.32, 5.91, 40.91], [-3.61, 8.07, 40.55], [-0.79, 7.44, 40.64], [-5.96, 7.23, 40.71], [-8.36, 8.0, 40.26], [-7.84, 1.35, 40.3], [-7.17, 5.23, 39.83], [-5.8, 0.35, 39.34], [-5.12, 4.3, 38.77], [-4.54, 6.61, 38.61], [-1.77, 7.28, 38.53], [-6.89, 7.28, 38.49], [-9.29, 6.64, 38.37], [-3.7, 8.78, 38.06], [-8.1, 0.33, 37.79], [-6.84, 5.25, 37.08], [-6.07, 1.31, 36.79], [-5.6, 7.96, 36.47], [-2.78, 7.28, 36.37], [-7.98, 7.3, 36.37], [-10.36, 7.96, 36.25], [-4.69, 5.8, 36.01], [-9.13, 5.26, 35.63], [-7.85, 0.34, 35.01], [-7.12, 4.29, 34.64], [-6.63, 6.61, 34.39], [-3.84, 7.3, 34.28], [-9.0, 7.29, 34.28], [-6.21, 2.14, 34.11], [-5.73, 8.78, 33.88], [-5.01, 4.83, 33.49], [-8.85, 5.26, 32.9], [-8.13, 1.3, 32.5], [-7.64, 7.94, 32.32], [-4.87, 7.28, 32.11], [-10.03, 7.3, 32.18], [-2.01, 7.98, 32.11], [-6.73, 5.8, 31.72], [-5.97, 0.78, 31.38], [-4.75, 4.81, 30.71], [-3.9, 8.76, 30.45], [-8.69, 6.58, 30.27], [-5.87, 7.26, 29.87], [-0.64, 7.34, 29.98], [-2.95, 6.58, 30.21], [-7.74, 8.8, 29.95], [-7.03, 5.07, 29.25], [-5.6, 0.63, 28.83], [-4.13, 1.42, 40.91], [-8.8, 3.58, 40.55], [-5.98, 2.95, 40.64], [-0.77, 2.74, 40.71], [-3.18, 3.51, 40.26], [-2.66, 5.84, 40.3], [-1.99, 0.74, 39.83], [-0.62, 4.83, 39.34], [-10.3, 8.79, 38.77], [-9.73, 2.12, 38.61], [-6.95, 2.79, 38.53], [-1.7, 2.79, 38.49], [-4.11, 2.15, 38.37], [-8.88, 4.29, 38.06], [-2.91, 4.82, 37.79], [-1.66, 0.76, 37.08], [-0.89, 5.79, 36.79], [-0.42, 3.47, 36.47], [-7.97, 2.79, 36.37], [-2.79, 2.81, 36.37], [-5.18, 3.47, 36.25], [-9.87, 1.31, 36.01], [-3.95, 0.77, 35.63], [-2.67, 4.83, 35.01], [-1.93, 8.78, 34.64], [-1.46, 2.13, 34.36], [-9.01, 2.78, 34.25], [-3.84, 2.82, 34.24], [-1.0, 6.61, 34.18], [-0.53, 4.28, 33.88], [-10.15, 0.35, 33.55], [-3.73, 0.79, 32.89], [-2.95, 5.81, 32.61], [-2.51, 3.5, 32.23], [-10.07, 2.77, 32.13], [-4.86, 2.81, 32.07], [-7.24, 3.46, 31.98], [-1.62, 1.34, 31.79], [-0.81, 5.28, 31.44], [-9.94, 0.38, 30.83], [-9.13, 4.25, 30.48], [-3.56, 2.11, 30.04], [-0.77, 2.79, 30.0], [-6.03, 2.83, 29.85], [-8.46, 2.1, 29.63], [-2.58, 4.3, 29.66], [-1.73, 0.41, 29.41], [-0.44, 5.22, 28.89]], "relaxed_positions_A": [[-5.19, 8.98, 7.35], [-2.58, 1.5, 7.09], [-2.59, 1.5, 8.82], [-6.87, 2.91, 9.4], [-4.27, 1.58, 9.39], [-4.42, 4.5, 9.4], [-5.18, 2.99, 9.88], [-5.18, 0.0, 11.62], [-5.18, 2.99, 11.62], [-5.18, 2.99, 13.36], [-5.95, 4.49, 13.84], [-6.09, 1.58, 13.84], [-3.5, 2.91, 13.84], [-2.59, 1.5, 14.31], [-5.18, 0.0, 16.05], [-2.59, 1.5, 16.05], [-2.59, 1.5, 17.79], [-6.86, 2.91, 18.27], [-4.27, 1.58, 18.27], [-4.41, 4.49, 18.27], [-5.18, 2.99, 18.75], [-5.18, 0.0, 20.49], [-5.18, 2.99, 20.49], [-5.18, 2.99, 22.22], [-5.95, 4.49, 22.7], [-6.09, 1.58, 22.7], [-3.5, 2.91, 22.7], [-2.61, 1.49, 23.23], [-5.09, 8.92, 24.81], [-2.78, 1.32, 24.99], [-2.4, 1.52, 26.7], [-6.22, 2.93, 26.46], [-3.9, 1.76, 27.65], [-4.05, 4.55, 26.92], [-4.92, 3.22, 27.59], [-7.78, 4.49, 7.35], [-5.18, 5.98, 7.09], [-5.18, 5.99, 8.82], [-9.46, 7.4, 9.4], [-6.86, 6.07, 9.39], [-7.01, 0.01, 9.4], [-7.78, 7.48, 9.88], [-7.78, 4.49, 11.62], [-7.77, 7.48, 11.62], [-7.78, 7.48, 13.36], [-8.54, 0.0, 13.84], [-8.69, 6.07, 13.84], [-6.09, 7.4, 13.84], [-5.18, 5.99, 14.31], [-7.78, 4.49, 16.05], [-5.18, 5.99, 16.05], [-5.18, 5.99, 17.79], [-9.46, 7.4, 18.27], [-6.86, 6.07, 18.27], [-7.01, 0.0, 18.27], [-7.78, 7.48, 18.75], [-7.78, 4.49, 20.49], [-7.78, 7.48, 20.49], [-7.78, 7.48, 22.22], [-8.54, 0.0, 22.7], [-8.69, 6.07, 22.7], [-6.09, 7.4, 22.7], [-5.19, 5.98, 23.22], [-7.7, 4.49, 24.81], [-5.45, 6.04, 24.96], [-4.89, 6.04, 26.63], [-8.77, 7.42, 26.57], [-6.33, 6.23, 27.7], [-6.56, 0.12, 27.08], [-7.48, 7.65, 27.72], [-0.0, 8.98, 7.35], [-7.77, 1.5, 7.09], [-7.78, 1.5, 8.82], [-1.69, 2.91, 9.4], [-9.45, 1.58, 9.39], [-9.6, 4.5, 9.4], [-0.0, 2.99, 9.88], [-0.0, 0.0, 11.62], [-10.37, 2.99, 11.62], [0.0, 2.99, 13.36], [-0.77, 4.49, 13.84], [-0.91, 1.58, 13.84], [-8.69, 2.91, 13.84], [-7.78, 1.5, 14.31], [0.0, 0.0, 16.05], [-7.78, 1.5, 16.05], [-7.78, 1.5, 17.79], [-1.68, 2.91, 18.27], [-9.46, 1.58, 18.27], [-9.6, 4.49, 18.27], [0.0, 2.99, 18.75], [0.0, 0.0, 20.49], [0.0, 2.99, 20.49], [0.0, 2.99, 22.22], [-0.77, 4.49, 22.7], [-0.91, 1.58, 22.7], [-8.69, 2.91, 22.7], [-7.78, 1.49, 23.2], [-10.29, 0.09, 24.9], [-7.95, 1.46, 24.95], [-7.37, 1.63, 26.59], [-0.99, 2.56, 26.41], [-8.69, 2.02, 27.64], [-9.56, 4.63, 27.24], [-10.17, 2.99, 27.63], [-2.6, 4.49, 7.35], [-10.36, 5.98, 7.09], [0.0, 5.99, 8.82], [-4.28, 7.4, 9.4], [-1.68, 6.07, 9.39], [-1.82, 0.01, 9.4], [-2.59, 7.48, 9.88], [-2.59, 4.49, 11.62], [-2.59, 7.48, 11.62], [-2.59, 7.48, 13.36], [-3.36, 8.98, 13.84], [-3.5, 6.07, 13.84], [-0.91, 7.4, 13.84], [0.0, 5.99, 14.31], [-2.59, 4.49, 16.05], [0.0, 5.99, 16.05], [0.0, 5.99, 17.79], [-4.27, 7.4, 18.27], [-1.68, 6.07, 18.27], [-1.82, 8.98, 18.27], [-2.59, 7.48, 18.75], [-2.59, 4.49, 20.49], [-2.59, 7.48, 20.49], [-2.59, 7.48, 22.22], [-3.36, 8.98, 22.7], [-3.5, 6.07, 22.7], [-0.91, 7.4, 22.7], [-10.36, 5.99, 23.13], [-2.33, 4.53, 24.96], [-10.33, 5.93, 24.85], [-9.97, 6.16, 26.5], [-3.77, 7.36, 26.62], [-1.19, 6.27, 27.19], [-1.72, 0.08, 27.5], [-2.43, 7.4, 27.75], [-9.3, 5.93, 40.97], [-3.6, 8.09, 40.61], [-0.78, 7.46, 40.69], [-5.95, 7.25, 40.76], [-8.35, 8.02, 40.31], [-7.83, 1.37, 40.36], [-7.16, 5.25, 39.89], [-5.79, 0.37, 39.4], [-5.11, 4.32, 38.83], [-4.53, 6.63, 38.67], [-1.75, 7.3, 38.59], [-6.87, 7.3, 38.55], [-9.28, 6.66, 38.43], [-3.69, 8.8, 38.12], [-8.08, 0.35, 37.85], [-6.83, 5.27, 37.14], [-6.06, 1.33, 36.85], [-5.59, 7.98, 36.53], [-2.77, 7.3, 36.43], [-7.96, 7.32, 36.43], [-10.35, 7.98, 36.31], [-4.67, 5.82, 36.07], [-9.12, 5.28, 35.69], [-7.84, 0.36, 35.07], [-7.11, 4.31, 34.69], [-6.61, 6.64, 34.43], [-3.84, 7.31, 34.33], [-8.99, 7.31, 34.32], [-6.2, 2.15, 34.17], [-5.72, 8.8, 33.92], [-4.99, 4.84, 33.54], [-8.86, 5.26, 32.94], [-8.12, 1.31, 32.53], [-7.64, 7.95, 32.35], [-4.86, 7.29, 32.17], [-10.04, 7.31, 32.21], [-2.01, 7.97, 32.11], [-6.73, 5.8, 31.81], [-5.94, 0.8, 31.41], [-4.78, 4.82, 30.73], [-3.91, 8.74, 30.47], [-8.68, 6.63, 30.32], [-5.9, 7.23, 29.95], [-0.64, 7.34, 30.0], [-2.93, 6.56, 30.27], [-7.72, 8.83, 29.99], [-6.95, 5.11, 29.26], [-5.57, 0.65, 28.85], [-4.12, 1.44, 40.97], [-8.79, 3.6, 40.61], [-5.97, 2.97, 40.69], [-0.76, 2.76, 40.76], [-3.17, 3.53, 40.31], [-2.65, 5.86, 40.36], [-1.98, 0.76, 39.89], [-0.61, 4.86, 39.4], [-10.29, 8.81, 38.83], [-9.71, 2.14, 38.67], [-6.94, 2.81, 38.59], [-1.69, 2.81, 38.55], [-4.1, 2.17, 38.43], [-8.87, 4.31, 38.12], [-2.9, 4.84, 37.85], [-1.65, 0.79, 37.14], [-0.87, 5.82, 36.85], [-0.41, 3.49, 36.53], [-7.95, 2.81, 36.43], [-2.78, 2.83, 36.43], [-5.17, 3.49, 36.31], [-9.86, 1.33, 36.07], [-3.94, 0.79, 35.69], [-2.66, 4.85, 35.07], [-1.92, 8.8, 34.69], [-1.44, 2.16, 34.42], [-9.0, 2.8, 34.3], [-3.83, 2.83, 34.29], [-0.99, 6.64, 34.25], [-0.53, 4.31, 33.92], [-10.13, 0.36, 33.58], [-3.73, 0.81, 32.92], [-2.92, 5.82, 32.67], [-2.5, 3.51, 32.25], [-10.05, 2.81, 32.17], [-4.86, 2.83, 32.1], [-7.23, 3.46, 32.04], [-1.59, 1.34, 31.87], [-0.8, 5.28, 31.46], [-9.96, 0.38, 30.85], [-9.1, 4.28, 30.5], [-3.55, 2.11, 30.11], [-0.78, 2.77, 30.06], [-6.04, 2.83, 29.86], [-8.43, 2.14, 29.64], [-2.58, 4.3, 29.66], [-1.72, 0.44, 29.43], [-0.5, 5.26, 28.88]], "largest_force_eV_per_A": 0.054}, "run_times": ["structure search with the learned potential PET-MAD and D3 (236 atoms): 1,833 s on 16 vCPUs (AMD EPYC).", "r²SCAN+rVV10 potentials and edges of a bulk crystal in our DFT code (14 atoms): 6 s on 16 vCPUs (AMD EPYC).", "HSE06 band edges of a bulk crystal in our DFT code (14 atoms): 11 s on 16 vCPUs (AMD EPYC).", "r²SCAN+rVV10 relaxation of a slab in our DFT code, 7 runs (96 to 236 atoms): 109 to 1,038 s each on 16 vCPUs (AMD EPYC, Intel Xeon).", "r²SCAN+rVV10 single point of a slab in our DFT code, 3 runs (236 atoms): 325 to 352 s each on 60 vCPUs (Intel Xeon).", "r²SCAN+rVV10 single point of a slab in our DFT code, 4 runs (96 to 140 atoms): 120 to 188 s each on 16 vCPUs (AMD EPYC, Intel Xeon)."]}